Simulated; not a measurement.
{"property": "nucleation of a metal on a surface: a small cluster, flat against heaped", "metal": "Co", "atoms": 4, "substrate": "monolayer h-BN", "series": ["Co clusters on monolayer h-BN, by the number of atoms", "Clusters of 4 atoms on monolayer h-BN, by the metal", "Clusters of 4 Co atoms, by the substrate"], "slab": "It's one free-standing layer. Its cell has 50 atoms.", "method": "Plane-wave PAW DFT, with a dipole correction, a 2×2 k-mesh and 0.03 eV of Gaussian smearing, from which the energies are extrapolated to none. r²SCAN+rVV10 (cutoff 510 eV) chose the structures. PBEsol (510 eV) and rev-vdW-DF2 (510 eV) relaxed those again wherever they give a value, with no wider search. Each of these has its own lattice constant. HSE06+D3(BJ) (510 eV) gives single points on r²SCAN+rVV10's structures. In the DFT code each final energy had a search for lower electronic states with collinear spins, which doesn't try every magnetic order. There is no spin–orbit, zero-point or thermal term, and no vibrations were calculated. The free atom is in each method's lowest state, which needn't be the real atom's.", "search": "The learned potentials PET-MAD-S v1.6.0 and PET-OMat-S v1.0.0 (with D3) and a third one relaxed 450 random, grown and altered starts, and any that split or came within 4.3 Å of its periodic image was dropped. r²SCAN+rVV10 at 450 eV on a 1×1 k-mesh shifted off Γ began to relax 18 of their low structures, and went on with 7, of which 3 had the full settings. A potential also chose some of the relaxations' steps, but every structure here ends on DFT's own forces (at most 0.06 eV/Å, or 0.08 in the other relaxed methods).", "definitions": "A cluster is heaped if an atom sits on top of others, or stands over 1.2 Å above one and clearly further from the slab, so an upright one counts. Any other is called flat, and can be tilted, puckered or even three-dimensional. Either may be a saddle. One under which a bond of the slab has parted counts apart, as reacted. Reactions, alloying and defects weren't searched for. But for their difference, the energies are of the lower of flat and heaped, and a positive binding is a gain.", "known_errors": "This method missed our own marks against measurements. In r²SCAN+rVV10, dimers' binding on metals had a median error of 47% (0.09 eV; always guessing the measured median gives 34%), too strong in 6 of 14, with the right sign in 10 of 11 changes over 0.1 eV. Lone atoms' binding, nearly all on metals, had a median error of 26% (0.53 eV; always guessing the measured median gives 15%), too strong in 21 of 26, with the right sign in 48 of 62 changes over 0.1 eV. Whether the flat cluster of six is the lower gave the observed wetting in 50 of 59 pairs, and wrongly said 'wets' in 9 and 'does not wet' in 0, while guessing that metals alone are wetted gets 50. No nitride, silica or passivated face was among these. A search of twice the effort from another seed, on 25 random pairs of this sort, ended over 0.1 eV lower for 8 of 129 structures and as much higher for 1 (by at most 1.2 eV, or 11% of that one's binding against free atoms). It found 6 forms that the first hadn't, and missed 3. With a denser mesh (and a metal one layer thicker) or a wider sheet, the binding per atom of 12 clusters of four against free atoms moved by at most 0.09 eV (2%). Heaped less flat moved by at most 0.11 eV (10% of its mean size), but for one case whose new search missed the lowest heap, by 2.0 eV.", "energies_eV": {"heaped less flat, for the whole cluster (positive if flat is lower)": {"r²SCAN+rVV10": -0.61, "HSE06+D3(BJ)": -0.19}, "binding per atom, against lone adatoms": {"r²SCAN+rVV10": 1.38, "HSE06+D3(BJ)": 1.14}, "binding of the last atom, against a lone adatom": {"r²SCAN+rVV10": 2.22}, "energy per atom over the bulk metal": {"r²SCAN+rVV10": 2.77, "PBEsol": 2.82, "rev-vdW-DF2": 2.68}, "binding per atom, against free atoms": {"r²SCAN+rVV10": 2.13, "PBEsol": 3.0, "rev-vdW-DF2": 2.49, "HSE06+D3(BJ)": 1.31}, "binding against two clusters, of 2 and 2 atoms": {"r²SCAN+rVV10": 2.11, "PBEsol": 3.33, "rev-vdW-DF2": 2.69, "HSE06+D3(BJ)": 1.12}}, "agreement_on_the_sign": {"heaped less flat, for the whole cluster (positive if flat is lower)": "all 2 methods agree", "binding per atom, against lone adatoms": "all 4 methods agree"}, "changes_of_form": ["In PBEsol the flat cluster became heaped.", "In rev-vdW-DF2 the flat cluster became heaped."], "structures_in_r²SCAN+rVV10": {"surface_cell_ang": [[12.5, 0.0], [6.25, 10.82]], "flat": {"shape": "planar", "raised_atoms": 0, "distances_between_neighbours_ang": [2.26, 2.28, 2.32, 2.38, 2.45], "each_atom's_nearest_in_the_slab_ang": ["N 2.09, B 2.36", "N 2.29, B 2.41", "N 2.18, B 2.47", "B 2.25, N 2.26"], "heights_over_the_clean_slab's_highest_atom_but_H_ang": [2.3, 2.33, 2.35, 2.32], "largest_move_of_a_slab_atom_but_H_ang": 0.4, "bader_charge_e": 0.46, "atoms'_Hirshfeld_moments_muB": [1.9, 2.2, 2.0, 2.0], "moment_of_the_cell_muB": 8.0, "highest_filled_and_lowest_empty_level_on_the_mesh_from_the_vacuum_eV": [-3.98, -3.05], "binding_within_the_cluster_lifted_off_and_frozen_eV": 7.17, "binding_of_that_frozen_cluster_to_the_slab_eV": 0.73, "distance_to_its_periodic_image_ang": 8.9, "atoms_from_its_middle_ang": ["Co 1.10 -0.04 -0.03", "Co 0.24 2.05 0.01", "Co -1.17 0.04 0.02", "Co -0.17 -2.05 -0.01"], "nearest_slab_atoms_ang": ["N 1.28 -0.16 -2.11", "N -1.26 -0.15 -2.15", "B 0.01 -0.90 -1.93", "N 0.01 -2.35 -2.24", "N 0.00 2.03 -2.27", "B 1.27 1.31 -2.03", "B -1.26 1.30 -2.22", "B -1.25 -3.05 -2.31", "B 0.00 3.46 -2.35", "B 2.52 -0.88 -2.25", "B -2.51 -0.88 -2.27", "B 1.26 -3.05 -2.33", "N 2.52 2.02 -2.27", "N -2.50 -2.32 -2.31", "N 1.26 4.18 -2.33", "N -2.50 2.02 -2.35"]}, "heaped": {"shape": "three-dimensional", "raised_atoms": 2, "distances_between_neighbours_ang": [2.23, 2.24, 2.26, 2.28, 2.29, 2.44], "each_atom's_nearest_in_the_slab_ang": ["B 3.77", "N 2.05, B 2.28", "N 2.05, B 2.31", "B 3.58"], "heights_over_the_clean_slab's_highest_atom_but_H_ang": [3.65, 2.19, 2.22, 3.85], "largest_move_of_a_slab_atom_but_H_ang": 0.3, "bader_charge_e": 0.25, "atoms'_Hirshfeld_moments_muB": [2.5, 1.6, 1.7, 2.3], "moment_of_the_cell_muB": 8.0, "highest_filled_and_lowest_empty_level_on_the_mesh_from_the_vacuum_eV": [-3.76, -2.94], "binding_within_the_cluster_lifted_off_and_frozen_eV": 7.08, "binding_of_that_frozen_cluster_to_the_slab_eV": 1.43, "distance_to_its_periodic_image_ang": 10.3, "atoms_from_its_middle_ang": ["Co 0.06 1.28 0.67", "Co 1.11 -0.08 -0.79", "Co -1.12 -0.06 -0.76", "Co -0.04 -1.15 0.87"], "nearest_slab_atoms_ang": ["N 1.26 0.07 -2.83", "N -1.28 0.07 -2.80", "B -0.01 -0.69 -2.68", "B 2.51 -0.67 -2.92", "B -2.53 -0.67 -2.90", "B 1.24 1.52 -2.90", "B -1.26 1.52 -2.91", "N -0.01 -2.12 -2.96", "N 2.49 -2.11 -2.95", "N -2.51 -2.11 -2.94", "N -0.01 2.23 -3.01"]}}, "states_in_HSE06+D3(BJ)": {"flat": {"moment_of_the_cell_muB": 8.0, "highest_filled_and_lowest_empty_level_on_the_mesh_from_the_vacuum_eV": [-4.15, -2.61]}, "heaped": {"moment_of_the_cell_muB": 8.0, "highest_filled_and_lowest_empty_level_on_the_mesh_from_the_vacuum_eV": [-3.86, -2.54]}, "clean slab": {"band_edges_from_the_vacuum_on_a_3x3_mesh_through_Gamma_eV": [-6.57, -0.9]}, "D3's_part_of_heaped_less_flat_which_can_jump_with_coordination_eV": 0.17}, "lone_adatom": {"binding_against_the_free_atom_eV": {"r²SCAN+rVV10": 0.75, "PBEsol": 0.9, "HSE06+D3(BJ)": 0.17}, "in_r²SCAN+rVV10": {"each_atom's_nearest_in_the_slab_ang": ["B 2.33, N 2.34, B 2.34, N 2.34, B 2.34, N 2.35"], "heights_over_the_clean_slab's_highest_atom_but_H_ang": [1.82], "largest_move_of_a_slab_atom_but_H_ang": 0.03, "bader_charge_e": 0.12, "atoms'_Hirshfeld_moments_muB": [2.8], "moment_of_the_cell_muB": 3.0, "highest_filled_and_lowest_empty_level_on_the_mesh_from_the_vacuum_eV": [-4.1, -2.24]}}, "free_atom's_unpaired_electrons": {"r²SCAN+rVV10": 3.0, "PBEsol": 3.0, "rev-vdW-DF2": 3.0, "HSE06+D3(BJ)": 3.0}, "bulk_metal_cohesive_energy_eV": {"r²SCAN+rVV10": 4.89, "PBEsol": 5.82, "rev-vdW-DF2": 5.17}, "fcc_Co_over_the_hcp_that_is_the_reference_eV": {"r²SCAN+rVV10": -0.04, "PBEsol": 0.02, "rev-vdW-DF2": 0.02}, "clean_slab_in_r²SCAN+rVV10": {"band_edges_from_the_vacuum_on_a_3x3_mesh_through_Gamma_eV": [-6.04, -0.84]}, "other_runs": "Those of the lone adatom, the clean slab and the other references are in this pair's record of two atoms, and each smaller cluster's in its own.", "run_times": ["relaxations with a learned potential, and not DFT, 4 runs (54 atoms): 1 to 19 s each on one shared H100.", "search for a cluster's structures on the learned potential PET-MAD-S v1.6.0 (54 atoms): 335 s on 8 vCPUs (AMD EPYC).", "search for a cluster's structures on the learned potential PET-OMat-S v1.0.0 (54 atoms): 226 s on 8 vCPUs (AMD EPYC).", "r²SCAN+rVV10 points of a first look at a cluster (first steps chosen on PET-MAD-S v1.6.0, corrected to them), in the DFT code, 7 runs (54 atoms): 64 to 165 s each on 8 vCPUs (AMD EPYC, Intel Xeon).", "r²SCAN+rVV10 points of a first look at a cluster (first steps chosen on PET-OMat-S v1.0.0, corrected to them), in the DFT code, 6 runs (54 atoms): 80 to 132 s each on 8 vCPUs (AMD EPYC, Intel Xeon).", "r²SCAN+rVV10 points of a first look at a cluster, in the DFT code, 5 runs (54 atoms): 68 to 156 s each on 8 vCPUs (AMD EPYC, Intel Xeon).", "r²SCAN+rVV10 points that relax a cluster (first steps chosen on PET-OMat-S v1.0.0, corrected to them), in the DFT code, 2 runs (54 atoms): 336 to 355 s each on 8 vCPUs (AMD EPYC).", "r²SCAN+rVV10 points that relax a cluster (first steps chosen on PET-MAD-S v1.6.0, corrected to them), in the DFT code, 2 runs (54 atoms): 642 to 1,164 s each on 8 vCPUs (AMD EPYC, Intel Xeon).", "r²SCAN+rVV10 points that relax a cluster, in the DFT code, 3 runs (54 atoms): 101 to 162 s each on 8 vCPUs (AMD EPYC).", "r²SCAN+rVV10 points that relax a cluster, with the search for lower states (first steps chosen on PET-MAD-S v1.6.0, corrected to them), in the DFT code (54 atoms): 857 s on 16 vCPUs (Intel Xeon).", "r²SCAN+rVV10 points that relax a cluster, with the search for lower states, in the DFT code, 2 runs (54 atoms): 398 to 561 s each on 16 vCPUs (AMD EPYC).", "PBEsol points that relax a cluster, with the search for lower states (first steps chosen on PET-MAD-S v1.6.0, corrected to them), in the DFT code (54 atoms): 456 s on 16 vCPUs (AMD EPYC).", "rev-vdW-DF2 points that relax a cluster, with the search for lower states (first steps chosen on PET-MAD-S v1.6.0, corrected to them), in the DFT code (54 atoms): 1,017 s on 16 vCPUs (Intel Xeon Platinum 8488C).", "HSE06+D3(BJ) single point of a cluster on its slab, with the search for lower states, in the DFT code, 2 runs (54 atoms): 1,459 to 2,001 s each on 32 vCPUs (AMD EPYC).", "r²SCAN+rVV10 single points of a cluster lifted off its slab, with the search for lower states, in the DFT code, 2 runs (4 atoms): 622 to 1,213 s each on 8 vCPUs (AMD EPYC 9755, Intel Xeon).", "PBEsol points that relax a cluster, with the search for lower states, in the DFT code (54 atoms): 405 s on 16 vCPUs (AMD EPYC 9755).", "rev-vdW-DF2 points that relax a cluster, with the search for lower states, in the DFT code (54 atoms): 565 s on 16 vCPUs (Intel Xeon)."]}